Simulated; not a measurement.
{"material": "Pmmn Cu₃Al(100) on F-43m GaAs(110)", "family": "metals on semiconductors and insulators", "design": {"substrate": "GaAs", "film": "Cu3Al", "fit": 1}, "method": "One abrupt interface between two stoichiometric slabs in vacuum, at 0 K, with the film strained to the substrate. Indices are on the axes of each space group's standard setting. Each crystal was relaxed beforehand in r²SCAN+rVV10 in VASP. The learned potential PET-MAD ranked its faces and endings, and with D3 chose the arrangement, and but for magnetic metals and some other magnets set the film's thinning and inner displacements and each slab's far face, which DFT holds as they are. r²SCAN+rVV10 in our DFT code (PAW, 480 eV, dipole correction) relaxed up to 6 Å on each side of the interface, and the same atoms of each slab alone, for up to three pairs of endings. The values are those of the pair with the highest work of separation less the cost of its two cuts, which is the potential's less what the bare slabs gain in DFT. Band edges are those of the unstrained bulk crystals in HSE06, plus any spin–orbit shift from r²SCAN in VASP, lined up by the atoms' potentials in each slab's middle, and followed to the interface along any field there.", "check_against_measurements": {"summary": "The barriers were compared with published measurements on 249 pairs, whatever face was measured and with a pair's two barriers related by its measured gap, and were 0.45 eV off for electrons and 0.53 for holes (root mean square), with the largest misses on wide gaps. Their differences between two substrates under one metal beat predicting none, though for electrons only narrowly without the gaps of over 5 eV, but those between two metals on one substrate didn't: they were 0.44 eV off against 0.38, though 70% of those measured at 0.2 eV or more had the right sign. The works were compared with those of 62 pairs, mostly from liquid drops on ceramics or glass and then raised by 28% (the median by which the solid metals' calculated surface energies exceed their liquids' measured surface tensions), and were 0.76 J/m² too high on average, most of all on nitrides, SiC and diamond, and their differences were worse than predicting none (1.04 against 0.54 J/m²). The dipole is unchecked. Where two metals' barriers were calculated to differ by 0.65 eV or more, the measured difference was typically a third of that, so a ranking of metals is the calculation's, and may not hold in real contacts. The 25 electron barriers that were calculated at 0.6 eV or less, with 1.5 eV or more for holes, were 0.5 eV too low on average. About a fifth of the library was added after this comparison: most of its magnets, ordered alloys and semimetals, every crystal of over 24 atoms, and those with Pr, Nd or a noble gas. Eleven electron barriers with those metals, seven of them Cr's, were then 0.77 eV off, or 0.43 without Cr on BN, which was 2.2 eV too low. Three more were stopped unfinished.", "properties": {"electron barrier": {"bar": "missed, with an error in a change of substrate of 0.63 eV, against a bar of 0.40 and 1.31 for predicting no change", "least_change_taken_as_resolved": "0.65 eV"}, "hole barrier": {"bar": "missed, with an error in a change of substrate of 0.80 eV, against a bar of 0.40 and 1.71 for predicting no change", "least_change_taken_as_resolved": "0.8 eV"}}, "failed": {"a barrier's change between two metals on one substrate": "an error of 0.44 eV, against a bar of 0.40 and 0.38 for predicting no change", "work of separation": "an error in a change of 1.04 J/m², against a bar of 0.45 and 0.54 for predicting no change"}}, "known_limit": "Against measurements of liquid metals on crystals with a gap, this method's works of separation did worse than predicting no change. They are those of ideal, clean faces, and can be many times the measured ones, above all on diamond, SiC and nitrides. Our DFT code often warns that a k-mesh, which is shifted off Γ, lacks the crystal's symmetry. For 107 bulk crystals with that warning, the HSE06 gaps were within 0.1 eV of VASP's. Its effect on the slabs is untested.", "warnings": ["Nothing tests how far the two crystals would react in time, or whether this interface could be grown. Other faces, endings or oxygen contents can give very different values."], "substrate": {"formula": "GaAs", "space_group": "F-43m", "lattice_lengths_A": [5.65, 5.65, 5.65], "face": "(110)", "cells_in_the_ending": 1, "outer_planes_before_relaxing": "GaAs, GaAs at 2.0 Å", "on_the_relaxed_bare_face": "each element's outermost atom lies at a depth of 0.0 Å for As and 0.7 Å for Ga", "hse06_gap_eV": 1.31, "r2scan_rvv10_gap_without_spin_orbit_coupling_eV": 1.02, "spin_orbit_coupling_included": true, "bare_ionisation_energy_eV": 5.17, "bare_electron_affinity_eV": 3.86}, "film": {"formula": "Cu3Al", "space_group": "Pmmn", "lattice_lengths_A": [4.175, 5.096, 4.498], "face": "(100)", "cells_in_the_ending": 1, "outer_planes_before_relaxing": "Cu₃Al, Cu₃Al at 2.1 Å", "on_the_relaxed_bare_face": "each element's outermost atom lies at a depth of 0.0 Å for Al and 0.1 Å for Cu", "note": "The lattice lengths are the unstrained crystal's, and the bare levels the strained film's.", "bare_work_function_eV": 4.94}, "fit": "4 cells of Cu₃Al(100) on 4 of GaAs(110), with [01-1] along [1-1-2], in 90.3 Å² and 192 atoms; the film is strained by +2.6% and −4.1% in the plane and +0.4% along its normal", "values": {"electron_barrier_eV": 0.64, "hole_barrier_eV": 0.67, "work_of_separation_J_per_m2": 1.4, "shortest_distance_across_A": 2.38, "interface_dipole_eV": 0.44}, "standard_errors": {}, "definitions": {"electron_barrier_eV": "The substrate's conduction edge less the Fermi level.", "hole_barrier_eV": "The Fermi level less the substrate's valence edge.", "work_of_separation_J_per_m2": "The energy to part the interface into two relaxed slabs, with the film still strained.", "shortest_distance_across_A": "The shortest distance between an atom of the substrate and one of the film.", "interface_dipole_eV": "How far joining raises the film's levels against the substrate's, from where a common vacuum level puts them."}, "search": ["the learned potential PET-MAD, with D3's dispersion, relaxed 32 placings, and has a work of separation of 1.60 J/m² for this one", "GaAs ends, before relaxing and in one cell of its face, in GaAs, GaAs at 2.0 Å", "Cu₃Al ends, before relaxing and in one cell of its face, in Cu₃Al, Cu₃Al at 2.1 Å"], "other_endings": [], "bonding": "shortest distance across 2.38 Å (Cu–Ga, the film's atom first); contacts within 1.17 times their covalent radii and 0.7 Å of both atoms' shortest: Cu–Ga 10.0 per nm² at 2.38–2.83 Å, Cu–As 7.8 per nm² at 2.38–2.82 Å, Al–As 1.1 per nm² at 2.63 Å, Al–Ga 2.2 per nm² at 2.63–2.75 Å", "structure": {"cell_A": [[3.995, 5.65, 0.0], [-11.985, 5.65, 0.0], [0.0, 0.0, 48.0]], "symbols": "Ga As Ga As Ga As Ga As Ga As Ga As Ga As Ga As Ga As Ga As Ga As Ga As Ga As Ga As Ga As Ga As Ga As Ga As Ga As Ga As Ga As Ga As Ga As Ga As Ga As Ga As Ga As Ga As Ga As Ga As Ga As Ga As Ga As Ga As Ga As Ga As Ga As Ga As Ga As Ga As Ga As Ga As Ga As Ga As Ga As Ga As Ga As Ga As Cu Cu Cu Al Cu Cu Cu Al Cu Cu Cu Al Cu Cu Cu Al Cu Cu Cu Al Cu Cu Cu Al Cu Cu Cu Al Cu Cu Cu Al Cu Cu Cu Al Cu Cu Cu Al Cu Cu Cu Al Cu Cu Cu Al Cu Cu Cu Al Cu Cu Cu Al Cu Cu Cu Al Cu Cu Cu Al Cu Cu Cu Al Cu Cu Cu Al Cu Cu Cu Al Cu Cu Cu Al Cu Cu Cu Al Cu Cu Cu Al Cu Cu Cu Al Cu Cu Cu Al", "substrate_atoms": 96, "positions_from_the_learned_potential_A": [[-6.0, 8.07, 7.24], [-8.0, 6.88, 6.57], [-7.99, 5.66, 8.73], [-6.0, 9.9, 8.83], [-5.99, 8.46, 10.83], [-7.99, 7.04, 10.79], [-7.99, 5.65, 12.81], [-5.99, 9.89, 12.81], [-5.99, 8.47, 14.8], [-7.99, 7.06, 14.8], [-7.99, 5.65, 16.8], [-5.99, 9.89, 16.8], [-5.99, 8.47, 18.8], [-7.99, 7.06, 18.8], [-7.99, 5.65, 20.8], [-5.99, 9.89, 20.8], [-5.99, 8.47, 22.79], [-7.99, 7.06, 22.79], [-7.96, 5.63, 24.77], [-5.99, 9.92, 24.77], [-5.97, 8.52, 26.74], [-7.96, 7.12, 26.72], [-8.03, 5.86, 28.76], [-5.97, 9.94, 28.73], [-2.0, 8.07, 7.24], [-4.0, 6.88, 6.57], [-4.0, 5.66, 8.73], [-6.0, 4.25, 8.83], [-2.0, 8.46, 10.83], [-4.0, 7.04, 10.79], [-3.99, 5.65, 12.81], [-5.99, 4.24, 12.81], [-2.0, 8.47, 14.8], [-3.99, 7.06, 14.8], [-3.99, 5.65, 16.8], [-5.99, 4.24, 16.8], [-2.0, 8.47, 18.8], [-3.99, 7.06, 18.8], [-3.99, 5.65, 20.8], [-5.99, 4.24, 20.8], [-2.0, 8.47, 22.79], [-3.99, 7.06, 22.79], [-4.02, 5.62, 24.77], [-5.99, 4.18, 24.84], [-1.99, 8.36, 26.81], [-4.05, 7.05, 26.78], [-4.19, 5.78, 28.83], [-6.12, 4.13, 28.82], [-9.99, 8.07, 7.24], [-0.01, 1.23, 6.57], [-0.0, 0.01, 8.73], [1.99, 4.25, 8.83], [-9.99, 8.46, 10.83], [-0.0, 1.39, 10.79], [-11.98, 5.65, 12.81], [2.0, 4.24, 12.81], [2.0, 2.82, 14.8], [0.0, 1.41, 14.8], [0.0, 0.0, 16.8], [2.0, 4.24, 16.8], [2.0, 2.82, 18.8], [0.0, 1.41, 18.8], [3.99, 5.65, 20.8], [2.0, 4.24, 20.8], [2.0, 2.82, 22.79], [-0.0, 1.41, 22.79], [0.02, 0.03, 24.79], [2.01, 4.28, 24.77], [-9.93, 8.53, 26.73], [0.03, 1.54, 26.73], [0.2, 0.35, 28.79], [2.26, 4.27, 28.74], [-2.0, 2.42, 7.24], [-0.01, 6.88, 6.57], [-0.0, 5.66, 8.73], [-2.0, 4.25, 8.83], [-2.0, 2.81, 10.83], [-0.0, 7.04, 10.79], [0.0, 5.65, 12.81], [-2.0, 4.24, 12.81], [-2.0, 2.82, 14.8], [-0.0, 7.06, 14.8], [-0.0, 5.65, 16.8], [-2.0, 4.24, 16.8], [-2.0, 2.82, 18.8], [0.0, 7.06, 18.8], [0.0, 5.65, 20.8], [-2.0, 4.24, 20.8], [-2.0, 2.82, 22.79], [-0.0, 7.06, 22.79], [-0.02, 5.64, 24.79], [-2.02, 4.22, 24.8], [-2.08, 2.78, 26.77], [-0.01, 6.93, 26.88], [-0.01, 5.52, 28.93], [-2.19, 4.17, 28.78], [-3.6, 8.42, 41.32], [-3.35, 1.7, 41.33], [-1.85, 6.66, 41.34], [-5.1, 3.48, 41.43], [-0.4, 6.36, 39.25], [-3.65, 3.19, 39.25], [-2.13, 8.14, 39.25], [-2.89, 5.67, 39.26], [-3.6, 8.43, 37.18], [-3.34, 1.73, 37.17], [-1.85, 6.67, 37.17], [-5.09, 3.48, 37.17], [-0.38, 6.38, 35.11], [-3.63, 3.21, 35.1], [-2.14, 8.14, 35.09], [-2.88, 5.68, 35.11], [-3.6, 8.41, 32.96], [-3.3, 1.77, 33.07], [-1.82, 6.73, 33.06], [-5.07, 3.48, 32.99], [-0.35, 6.5, 31.06], [-3.56, 3.25, 30.86], [-2.1, 8.22, 30.78], [-2.79, 5.8, 31.04], [2.39, 5.59, 41.32], [-9.34, 4.53, 41.33], [-7.84, 9.48, 41.34], [-11.09, 6.3, 41.43], [-6.39, 9.19, 39.25], [-9.64, 6.02, 39.25], [-8.12, 10.96, 39.25], [-8.89, 8.5, 39.26], [2.4, 5.6, 37.18], [-9.34, 4.55, 37.17], [-7.84, 9.49, 37.17], [-11.09, 6.31, 37.17], [-6.4, 9.18, 35.08], [-9.64, 6.0, 35.1], [-8.13, 10.93, 35.09], [-8.89, 8.49, 35.07], [2.38, 5.59, 33.04], [-9.35, 4.54, 33.0], [-7.86, 9.44, 32.95], [-11.09, 6.28, 33.03], [-6.4, 9.14, 30.92], [-9.65, 6.02, 30.86], [-8.19, 10.94, 31.03], [-8.93, 8.45, 30.77], [-8.59, 7.0, 41.32], [-4.35, 5.94, 41.33], [-6.84, 5.24, 41.34], [-6.1, 7.71, 41.43], [-5.39, 4.95, 39.25], [-4.65, 7.43, 39.25], [-7.13, 6.72, 39.25], [-7.89, 4.26, 39.26], [-8.59, 7.02, 37.18], [-4.34, 5.96, 37.17], [-6.84, 5.26, 37.17], [-6.09, 7.72, 37.17], [-5.39, 4.96, 35.11], [-4.64, 7.44, 35.09], [-7.13, 6.71, 35.08], [-7.89, 4.25, 35.08], [-8.62, 6.98, 33.02], [-4.33, 5.95, 33.07], [-6.84, 5.25, 33.0], [-6.08, 7.69, 32.98], [-5.32, 5.03, 31.01], [-4.6, 7.4, 30.82], [-7.2, 6.72, 30.92], [-7.9, 4.23, 30.96], [-2.6, 4.18, 41.32], [1.64, 3.12, 41.33], [-0.85, 2.42, 41.34], [-0.11, 4.89, 41.43], [0.6, 2.13, 39.25], [1.34, 4.6, 39.25], [-1.13, 3.9, 39.25], [-1.9, 1.43, 39.26], [-2.6, 4.19, 37.18], [1.65, 3.14, 37.17], [-0.85, 2.43, 37.17], [-0.1, 4.9, 37.17], [0.61, 2.13, 35.09], [1.35, 4.59, 35.1], [-1.14, 3.89, 35.11], [-1.88, 1.43, 35.11], [-2.58, 4.22, 33.03], [1.63, 3.1, 32.94], [-0.83, 2.45, 33.01], [-0.1, 4.91, 33.05], [0.54, 2.03, 30.85], [1.29, 4.6, 30.96], [-1.13, 3.9, 30.95], [-1.9, 1.44, 30.96]], "relaxed_positions_A": [[-6.0, 8.07, 7.24], [-8.0, 6.88, 6.57], [-7.99, 5.66, 8.73], [-6.0, 9.9, 8.83], [-5.99, 8.46, 10.83], [-7.99, 7.04, 10.79], [-7.99, 5.65, 12.81], [-5.99, 9.89, 12.81], [-5.99, 8.47, 14.8], [-7.99, 7.06, 14.8], [-7.99, 5.65, 16.8], [-5.99, 9.89, 16.8], [-5.99, 8.47, 18.8], [-7.99, 7.06, 18.8], [-7.99, 5.65, 20.8], [-5.99, 9.89, 20.8], [-5.99, 8.47, 22.79], [-7.99, 7.06, 22.79], [-7.96, 5.63, 24.78], [-5.99, 9.92, 24.76], [-5.98, 8.51, 26.73], [-7.96, 7.1, 26.72], [-8.02, 5.84, 28.77], [-5.96, 9.94, 28.7], [-2.0, 8.07, 7.24], [-4.0, 6.88, 6.57], [-4.0, 5.66, 8.73], [-6.0, 4.25, 8.83], [-2.0, 8.46, 10.83], [-4.0, 7.04, 10.79], [-3.99, 5.65, 12.81], [-5.99, 4.24, 12.81], [-2.0, 8.47, 14.8], [-3.99, 7.06, 14.8], [-3.99, 5.65, 16.8], [-5.99, 4.24, 16.8], [-2.0, 8.47, 18.8], [-3.99, 7.06, 18.8], [-3.99, 5.65, 20.8], [-5.99, 4.24, 20.8], [-2.0, 8.47, 22.79], [-3.99, 7.06, 22.79], [-4.02, 5.62, 24.78], [-5.99, 4.18, 24.83], [-1.99, 8.35, 26.81], [-4.05, 7.05, 26.76], [-4.19, 5.8, 28.84], [-6.11, 4.13, 28.82], [-9.99, 8.07, 7.24], [-0.01, 1.23, 6.57], [-0.0, 0.01, 8.73], [1.99, 4.25, 8.83], [-9.99, 8.46, 10.83], [-0.0, 1.39, 10.79], [-11.98, 5.65, 12.81], [2.0, 4.24, 12.81], [2.0, 2.82, 14.8], [0.0, 1.41, 14.8], [0.0, 0.0, 16.8], [2.0, 4.24, 16.8], [2.0, 2.82, 18.8], [0.0, 1.41, 18.8], [3.99, 5.65, 20.8], [2.0, 4.24, 20.8], [2.0, 2.82, 22.79], [0.0, 1.41, 22.79], [0.01, 0.03, 24.8], [2.01, 4.28, 24.76], [-9.93, 8.52, 26.73], [0.02, 1.54, 26.74], [0.2, 0.33, 28.8], [2.26, 4.28, 28.72], [-2.0, 2.42, 7.24], [-0.01, 6.88, 6.57], [-0.0, 5.66, 8.73], [-2.0, 4.25, 8.83], [-2.0, 2.81, 10.83], [-0.0, 7.04, 10.79], [0.0, 5.65, 12.81], [-2.0, 4.24, 12.81], [-2.0, 2.82, 14.8], [0.0, 7.06, 14.8], [0.0, 5.65, 16.8], [-2.0, 4.24, 16.8], [-2.0, 2.82, 18.8], [0.0, 7.06, 18.8], [0.0, 5.65, 20.8], [-2.0, 4.24, 20.8], [-2.0, 2.82, 22.79], [0.0, 7.06, 22.79], [-0.03, 5.63, 24.79], [-2.03, 4.21, 24.8], [-2.08, 2.77, 26.78], [-0.01, 6.92, 26.87], [-0.02, 5.52, 28.93], [-2.19, 4.19, 28.77], [-3.6, 8.43, 41.37], [-3.35, 1.72, 41.38], [-1.86, 6.67, 41.39], [-5.1, 3.49, 41.48], [-0.4, 6.38, 39.3], [-3.66, 3.21, 39.3], [-2.14, 8.15, 39.3], [-2.9, 5.69, 39.31], [-3.6, 8.45, 37.23], [-3.35, 1.74, 37.22], [-1.85, 6.69, 37.22], [-5.1, 3.5, 37.22], [-0.39, 6.41, 35.14], [-3.64, 3.23, 35.13], [-2.14, 8.15, 35.14], [-2.87, 5.69, 35.16], [-3.59, 8.4, 32.98], [-3.3, 1.79, 33.1], [-1.81, 6.73, 33.08], [-5.08, 3.49, 33.01], [-0.33, 6.52, 31.06], [-3.55, 3.27, 30.9], [-2.09, 8.24, 30.77], [-2.76, 5.81, 31.05], [2.39, 5.61, 41.37], [-9.35, 4.55, 41.38], [-7.85, 9.5, 41.39], [-11.1, 6.32, 41.48], [-6.39, 9.21, 39.3], [-9.65, 6.03, 39.3], [-8.13, 10.98, 39.3], [-8.89, 8.51, 39.31], [2.39, 5.62, 37.23], [-9.34, 4.57, 37.22], [-7.85, 9.51, 37.22], [-11.09, 6.33, 37.22], [-6.4, 9.21, 35.09], [-9.64, 6.01, 35.15], [-8.14, 10.94, 35.13], [-8.88, 8.5, 35.12], [2.38, 5.58, 33.06], [-9.36, 4.55, 33.02], [-7.88, 9.43, 32.96], [-11.1, 6.29, 33.08], [-6.39, 9.13, 30.9], [-9.64, 6.02, 30.9], [-8.17, 10.93, 31.06], [-8.96, 8.44, 30.76], [-8.6, 7.02, 41.37], [-4.35, 5.96, 41.38], [-6.85, 5.26, 41.39], [-6.1, 7.73, 41.48], [-5.4, 4.97, 39.3], [-4.66, 7.45, 39.3], [-7.13, 6.74, 39.3], [-7.89, 4.28, 39.31], [-8.59, 7.03, 37.23], [-4.35, 5.98, 37.22], [-6.85, 5.28, 37.22], [-6.1, 7.74, 37.22], [-5.39, 4.99, 35.15], [-4.64, 7.46, 35.11], [-7.12, 6.72, 35.11], [-7.89, 4.26, 35.1], [-8.62, 6.98, 33.07], [-4.32, 5.94, 33.1], [-6.84, 5.25, 33.02], [-6.08, 7.69, 32.97], [-5.32, 5.05, 31.03], [-4.59, 7.4, 30.83], [-7.2, 6.73, 30.93], [-7.9, 4.22, 30.99], [-2.61, 4.2, 41.37], [1.64, 3.13, 41.38], [-0.86, 2.44, 41.39], [-0.11, 4.91, 41.48], [0.6, 2.15, 39.3], [1.34, 4.62, 39.3], [-1.14, 3.92, 39.3], [-1.9, 1.45, 39.31], [-2.6, 4.21, 37.23], [1.65, 3.16, 37.22], [-0.86, 2.45, 37.22], [-0.1, 4.91, 37.22], [0.62, 2.16, 35.12], [1.35, 4.61, 35.13], [-1.12, 3.9, 35.12], [-1.87, 1.44, 35.14], [-2.58, 4.23, 33.06], [1.63, 3.1, 32.96], [-0.84, 2.45, 33.02], [-0.1, 4.92, 33.06], [0.53, 2.01, 30.85], [1.28, 4.58, 30.97], [-1.12, 3.89, 30.96], [-1.91, 1.44, 30.98]], "largest_force_eV_per_A": 0.01}, "run_times": ["structure search with the learned potential PET-MAD and D3 (192 atoms): 426 s on 16 vCPUs (AMD EPYC).", "r²SCAN+rVV10 potentials and edges of a bulk crystal in our DFT code (2 atoms): 9 s on 16 vCPUs (Intel Xeon).", "HSE06 band edges of a bulk crystal in our DFT code (2 atoms): 11 s on 16 vCPUs (Intel Xeon).", "r²SCAN+rVV10 relaxation of a slab in our DFT code, 3 runs (96 to 192 atoms): 101 to 1,690 s each on 16 vCPUs (AMD EPYC).", "r²SCAN+rVV10 single point of a slab in our DFT code (192 atoms): 465 s on 60 vCPUs (AMD EPYC).", "r²SCAN+rVV10 single point of a slab in our DFT code, 2 runs (96 atoms): 261 to 540 s each on 16 vCPUs (AMD EPYC)."]}